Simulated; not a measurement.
{"series": "Local modes of v_Zr–H_i in zircon, ZrSiO₄, by charge", "what_changes": "the charge", "about": "These values are gathered from the members' own records, and the series may have further members that aren't given here. A pair of members is compared in the methods that have both. The methods disagree on it if two put it in opposite orders, each by more than any stated margin, and it's otherwise too close to tell if one is within that margin. Signs are counted likewise. A percentage is null where the mean size is within the margin. Agreement between methods doesn't show that they're right.", "quantities": [{"quantity": "the harmonic wavenumber of the highest local vibrational mode of the defect's light atoms and their neighbours, in cm⁻¹", "methods_and_checks": ["Plane-wave PAW DFT in VASP, by finite displacements, in cells of 64 to 224 sites. Each method relaxes the defect itself, on one fixed lattice. A mode counts as local only outside the host's phonon bands, so a defect with none may still vibrate faster than one whose mode lies in a gap between them. Another method's value is for the mode that is highest in r²SCAN, though it may not be that method's own highest. It's r²SCAN's value times their ratio, which may be from a smaller cell or fewer k-points. A small v is a vacancy. For modes of H, r²SCAN passed a check against 43 measured lines, mostly stretches, in Si, Ge, III–V and II–VI compounds and oxides. Taking the anharmonic fundamental where one is given, it was 3.3% off on average and 12% at worst, and its changes between defects in one host were 15% off, with the right sign in all 61 that were over 3%. Ten of those stretches have only a harmonic value, which was 5% too high on average. With the same anharmonic shifts, HSE06 was about 4% off (mostly too high), PBEsol 6% (mostly too low) and RPBE 3%."], "members": [{"member": "-3", "note": "In r²SCAN it lies 224% above the host's phonon bands. The light atom with the largest share is H (94%), which is nearest to O at 0.98 Å.", "r²SCAN": 3573.0, "HSE06": 3642.0, "PBEsol": 3339.0, "RPBE": 3472.0}, {"member": "-1", "note": "In r²SCAN it lies 220% above the host's phonon bands. The light atom with the largest share is H (94%), which is nearest to O at 0.98 Å.", "r²SCAN": 3527.0, "HSE06": 3599.0, "PBEsol": 3313.0, "RPBE": 3441.0}], "agreement": {"margin": 10.0, "all methods": {"on_each_member's_sign": {"agree": 2, "disagree": 0}, "on_each_pair's_order": {"agree": 1, "disagree": 0}}, "HSE06 against r²SCAN": {"on_each_member's_sign": {"agree": 2, "disagree": 0}, "on_each_pair's_order": {"agree": 1, "disagree": 0}, "mean_difference": 70.5, "mean_absolute_difference_as_percent_of_the_mean_size": 2.0, "mean_absolute_difference_in_changes_between_members_as_percent_of_their_mean_size": 6.5}, "PBEsol against r²SCAN": {"on_each_member's_sign": {"agree": 2, "disagree": 0}, "on_each_pair's_order": {"agree": 1, "disagree": 0}, "mean_difference": -224.0, "mean_absolute_difference_as_percent_of_the_mean_size": 6.3, "mean_absolute_difference_in_changes_between_members_as_percent_of_their_mean_size": 43.5}, "RPBE against r²SCAN": {"on_each_member's_sign": {"agree": 2, "disagree": 0}, "on_each_pair's_order": {"agree": 1, "disagree": 0}, "mean_difference": -93.5, "mean_absolute_difference_as_percent_of_the_mean_size": 2.6, "mean_absolute_difference_in_changes_between_members_as_percent_of_their_mean_size": 32.6}}}]}